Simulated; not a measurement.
{"series": "On Ni(111) with an adatom, one Ni atom takes one CH₃COO after another", "what_changes": "their number", "about": "These values are gathered from the members' own records, and the series may have further members that aren't given here. A pair of members is compared in the methods that have both. The methods disagree on it if two put it in opposite orders, each by more than any stated margin, and it's otherwise too close to tell if one is within that margin. Signs are counted likewise. A percentage is null where the mean size is within the margin. Agreement between methods doesn't show that they're right.", "quantities": [{"quantity": "the energy to take up the last ligand from its acid, in eV", "methods_and_checks": ["A model of a step in thermal atomic layer etching. Materials and reagents are varied systematically, so this pair needn't be a known or workable etch. Each value is the energy of its equation's right side less the left, so a large positive one is a very unfavourable step. What isn't in square brackets is a gas. Each gas is the one written molecule, though some would condense or form dimers, as those of Al and Ga do strongly. Plane-wave PAW DFT, with no zero-point terms. Learned potentials proposed the structures, r²SCAN+rVV10 converged them, and any other method is a single point on those. RPBE has no dispersion term, so can put a state that dispersion binds, as it does a large adsorbed molecule, far too high. This sort of step hasn't been checked against measurements on surfaces."], "members": [{"member": "1", "note": "[surface] + CH₃COOH → [Ni with 1 CH₃COO] + 0.5 H₂.", "r²SCAN+rVV10": -1.72, "rev-vdW-DF2": -1.28, "RPBE": -0.61}, {"member": "2", "note": "[Ni with 1 CH₃COO] + CH₃COOH → [Ni with 2 CH₃COO] + 0.5 H₂. Its own record lists a doubt.", "r²SCAN+rVV10": -1.45, "rev-vdW-DF2": -0.74, "RPBE": 0.2}], "agreement": {"margin": 0.03, "rev-vdW-DF2 against r²SCAN+rVV10": {"on_each_member's_sign": {"agree": 2, "disagree": 0}, "on_each_pair's_order": {"agree": 1, "disagree": 0}, "mean_difference": 0.575, "mean_absolute_difference_as_percent_of_the_mean_size": 36.3, "mean_absolute_difference_in_changes_between_members_as_percent_of_their_mean_size": 100.0}, "RPBE against r²SCAN+rVV10": {"on_each_member's_sign": {"agree": 1, "disagree": 1}, "on_each_pair's_order": {"agree": 1, "disagree": 0}, "mean_difference": 1.38, "mean_absolute_difference_as_percent_of_the_mean_size": 87.1, "mean_absolute_difference_in_changes_between_members_as_percent_of_their_mean_size": 200.0}}}, {"quantity": "the energy for the atom to leave with its ligands, in eV", "methods_and_checks": ["A model of a step in thermal atomic layer etching. Materials and reagents are varied systematically, so this pair needn't be a known or workable etch. Each value is the energy of its equation's right side less the left, so a large positive one is a very unfavourable step. What isn't in square brackets is a gas. Each gas is the one written molecule, though some would condense or form dimers, as those of Al and Ga do strongly. Plane-wave PAW DFT, with no zero-point terms. Learned potentials proposed the structures, r²SCAN+rVV10 converged them, and any other method is a single point on those. RPBE has no dispersion term, so can put a state that dispersion binds, as it does a large adsorbed molecule, far too high. This sort of step hasn't been checked against measurements on surfaces."], "members": [{"member": "1", "note": "[Ni with 1 CH₃COO] → [flat surface] + Ni(CH₃COO).", "r²SCAN+rVV10": 3.74, "rev-vdW-DF2": 3.48, "RPBE": 2.47}, {"member": "2", "note": "[Ni with 2 CH₃COO] → [flat surface] + Ni(CH₃COO)₂. In r²SCAN+rVV10 another spin of Ni(CH₃COO)₂ lies within 0.3 eV, which the other methods didn't calculate and may prefer. Its own record lists a doubt.", "r²SCAN+rVV10": 3.12, "rev-vdW-DF2": 2.25, "RPBE": 0.71}], "agreement": {"margin": 0.03, "rev-vdW-DF2 against r²SCAN+rVV10": {"on_each_member's_sign": {"agree": 2, "disagree": 0}, "on_each_pair's_order": {"agree": 1, "disagree": 0}, "mean_difference": -0.565, "mean_absolute_difference_as_percent_of_the_mean_size": 16.5, "mean_absolute_difference_in_changes_between_members_as_percent_of_their_mean_size": 98.4}, "RPBE against r²SCAN+rVV10": {"on_each_member's_sign": {"agree": 2, "disagree": 0}, "on_each_pair's_order": {"agree": 1, "disagree": 0}, "mean_difference": -1.84, "mean_absolute_difference_as_percent_of_the_mean_size": 53.6, "mean_absolute_difference_in_changes_between_members_as_percent_of_their_mean_size": 183.9}}}, {"quantity": "the energy of the whole removal from this site, in eV", "methods_and_checks": ["A model of a step in thermal atomic layer etching. Materials and reagents are varied systematically, so this pair needn't be a known or workable etch. Each value is the energy of its equation's right side less the left, so a large positive one is a very unfavourable step. What isn't in square brackets is a gas. Each gas is the one written molecule, though some would condense or form dimers, as those of Al and Ga do strongly. Plane-wave PAW DFT, with no zero-point terms. Learned potentials proposed the structures, r²SCAN+rVV10 converged them, and any other method is a single point on those. RPBE has no dispersion term, so can put a state that dispersion binds, as it does a large adsorbed molecule, far too high. This sort of step hasn't been checked against measurements on surfaces."], "members": [{"member": "1", "note": "[surface] + CH₃COOH → [flat surface] + Ni(CH₃COO) + 0.5 H₂.", "r²SCAN+rVV10": 2.02, "rev-vdW-DF2": 2.21, "RPBE": 1.86}, {"member": "2", "note": "[surface] + 2 CH₃COOH → [flat surface] + Ni(CH₃COO)₂ + H₂. In r²SCAN+rVV10 another spin of Ni(CH₃COO)₂ lies within 0.3 eV, which the other methods didn't calculate and may prefer. Its own record lists a doubt.", "r²SCAN+rVV10": -0.05, "rev-vdW-DF2": 0.23, "RPBE": 0.3}], "agreement": {"margin": 0.03, "rev-vdW-DF2 against r²SCAN+rVV10": {"on_each_member's_sign": {"agree": 1, "disagree": 1}, "on_each_pair's_order": {"agree": 1, "disagree": 0}, "mean_difference": 0.235, "mean_absolute_difference_as_percent_of_the_mean_size": 22.7, "mean_absolute_difference_in_changes_between_members_as_percent_of_their_mean_size": 4.3}, "RPBE against r²SCAN+rVV10": {"on_each_member's_sign": {"agree": 1, "disagree": 1}, "on_each_pair's_order": {"agree": 1, "disagree": 0}, "mean_difference": 0.095, "mean_absolute_difference_as_percent_of_the_mean_size": 24.6, "mean_absolute_difference_in_changes_between_members_as_percent_of_their_mean_size": 24.6}}}, {"quantity": "the energy of the whole removal from the bulk crystal, in eV", "methods_and_checks": ["A model of a step in thermal atomic layer etching. Materials and reagents are varied systematically, so this pair needn't be a known or workable etch. Each value is the energy of its equation's right side less the left, so a large positive one is a very unfavourable step. What isn't in square brackets is a gas. Each gas is the one written molecule, though some would condense or form dimers, as those of Al and Ga do strongly. Plane-wave PAW DFT, with no zero-point terms. Learned potentials proposed the structures, r²SCAN+rVV10 converged them, and any other method is a single point on those. RPBE has no dispersion term, so can put a state that dispersion binds, as it does a large adsorbed molecule, far too high. This sort of step hasn't been checked against measurements on surfaces."], "members": [{"member": "1", "note": "[Ni's share of the crystal] + CH₃COOH → Ni(CH₃COO) + 0.5 H₂.", "r²SCAN+rVV10": 3.32, "rev-vdW-DF2": 3.35, "RPBE": 2.86}, {"member": "2", "note": "[Ni's share of the crystal] + 2 CH₃COOH → Ni(CH₃COO)₂ + H₂. In r²SCAN+rVV10 another spin of Ni(CH₃COO)₂ lies within 0.3 eV, which the other methods didn't calculate and may prefer. Its own record lists a doubt.", "r²SCAN+rVV10": 1.25, "rev-vdW-DF2": 1.37, "RPBE": 1.3}], "agreement": {"margin": 0.03, "rev-vdW-DF2 against r²SCAN+rVV10": {"on_each_member's_sign": {"agree": 2, "disagree": 0}, "on_each_pair's_order": {"agree": 1, "disagree": 0}, "mean_difference": 0.075, "mean_absolute_difference_as_percent_of_the_mean_size": 3.3, "mean_absolute_difference_in_changes_between_members_as_percent_of_their_mean_size": 4.3}, "RPBE against r²SCAN+rVV10": {"on_each_member's_sign": {"agree": 2, "disagree": 0}, "on_each_pair's_order": {"agree": 1, "disagree": 0}, "mean_difference": -0.205, "mean_absolute_difference_as_percent_of_the_mean_size": 11.2, "mean_absolute_difference_in_changes_between_members_as_percent_of_their_mean_size": 24.6}}}]}